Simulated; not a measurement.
{"series": "Cu clusters on monolayer WS₂", "what_changes": "the number of atoms", "about": "These values are gathered from the members' own records, and the series may have further members that aren't given here. A pair of members is compared in the methods that have both. The methods disagree on it if two put it in opposite orders, each by more than any stated margin, and it's otherwise too close to tell if one is within that margin. Signs are counted likewise. A percentage is null where the mean size is within the margin. Agreement between methods doesn't show that they're right.", "quantities": [{"quantity": "heaped less flat, for the whole cluster (positive if flat is lower), in eV", "methods_and_checks": ["Slab DFT in our DFT code, on the lowest flat and heaped clusters that a search with learned potentials and DFT found. Each semilocal method relaxed those, and any hybrid's or VASP's values are single points. A positive binding is a gain. One that breaks or much stretches a bond of the slab counts as reacted, and is used only where no other was found, or where most clusters react. A cluster is heaped if an atom sits on top of others, or stands over 1.2 Å above one and clearly further from the slab, so an upright one counts. Any other is called flat, and can be tilted, puckered or even three-dimensional. Either may be a saddle. This method missed our own marks against measurements. In r²SCAN+rVV10, dimers' binding on metals had a median error of 47% (0.09 eV; always guessing the measured median gives 34%), too strong in 6 of 14, with the right sign in 10 of 11 changes over 0.1 eV. Lone atoms' binding, nearly all on metals, had a median error of 26% (0.53 eV; always guessing the measured median gives 15%), too strong in 21 of 26, with the right sign in 48 of 62 changes over 0.1 eV. Whether the flat cluster of six is the lower gave the observed wetting in 50 of 59 pairs, and wrongly said 'wets' in 9 and 'does not wet' in 0, while guessing that metals alone are wetted gets 50. No nitride, silica or passivated face was among these. The search can miss a form's lowest cluster, and the slab, its mesh or a sheet's cell can be too small. A search of twice the effort from another seed, on 25 random pairs whose surface mostly stays intact, ended over 0.1 eV lower for 8 of 129 structures and as much higher for 1 (by at most 1.2 eV, or 11% of that one's binding against free atoms). It found 6 forms that the first hadn't, and missed 3. With a denser mesh (and a metal one layer thicker) or a wider sheet, the binding per atom of 12 clusters of four against free atoms moved by at most 0.09 eV (2%). Heaped less flat moved by at most 0.11 eV (10% of its mean size), but for one case whose new search missed the lowest heap, by 2.0 eV."], "members": [{"member": "2 atoms", "r²SCAN+rVV10": -0.11, "PBEsol": -0.08, "rev-vdW-DF2": -0.19, "HSE06+D3(BJ)": -0.1}, {"member": "3 atoms", "note": "Its own record lists doubts.", "r²SCAN+rVV10": -0.15, "PBEsol": -0.26, "rev-vdW-DF2": -0.16}, {"member": "4 atoms", "note": "Its own record lists doubts.", "r²SCAN+rVV10": 0.08, "PBEsol": 0.07, "rev-vdW-DF2": 0.0, "HSE06+D3(BJ)": 0.04}, {"member": "5 atoms", "note": "Its flat form's atoms differ in height by 0.8 Å, so that form isn't a level layer.", "r²SCAN+rVV10": -0.08, "PBEsol": -0.04, "rev-vdW-DF2": -0.06}, {"member": "6 atoms", "note": "Its flat form's atoms differ in height by 0.8 Å, so that form isn't a level layer.", "r²SCAN+rVV10": -0.25, "PBEsol": -0.28, "rev-vdW-DF2": -0.16, "HSE06+D3(BJ)": -0.17}], "agreement": {"margin": 0.05, "all methods": {"on_each_member's_sign": {"agree": 3, "disagree": 0, "too_close_to_tell": 2}, "on_each_pair's_order": {"agree": 6, "disagree": 0, "too_close_to_tell": 4}}, "PBEsol against r²SCAN+rVV10": {"on_each_member's_sign": {"agree": 4, "disagree": 0, "too_close_to_tell": 1}, "on_each_pair's_order": {"agree": 7, "disagree": 0, "too_close_to_tell": 3}, "mean_difference": -0.016, "mean_absolute_difference_as_percent_of_the_mean_size": 32.8, "mean_absolute_difference_in_changes_between_members_as_percent_of_their_mean_size": 49.3}, "rev-vdW-DF2 against r²SCAN+rVV10": {"on_each_member's_sign": {"agree": 4, "disagree": 0, "too_close_to_tell": 1}, "on_each_pair's_order": {"agree": 6, "disagree": 0, "too_close_to_tell": 4}, "mean_difference": -0.012, "mean_absolute_difference_as_percent_of_the_mean_size": 41.8, "mean_absolute_difference_in_changes_between_members_as_percent_of_their_mean_size": 60.3}, "HSE06+D3(BJ) against r²SCAN+rVV10": {"on_each_member's_sign": {"agree": 2, "disagree": 0, "too_close_to_tell": 1}, "on_each_pair's_order": {"agree": 3, "disagree": 0}, "mean_difference": 0.0167, "mean_absolute_difference_as_percent_of_the_mean_size": 29.5, "mean_absolute_difference_in_changes_between_members_as_percent_of_their_mean_size": 36.4}}}, {"quantity": "binding of the last atom, against a lone adatom, in eV", "methods_and_checks": ["Slab DFT in our DFT code, on the lowest flat and heaped clusters that a search with learned potentials and DFT found. Each semilocal method relaxed those, and any hybrid's or VASP's values are single points. A positive binding is a gain. One that breaks or much stretches a bond of the slab counts as reacted, and is used only where no other was found, or where most clusters react. A cluster is heaped if an atom sits on top of others, or stands over 1.2 Å above one and clearly further from the slab, so an upright one counts. Any other is called flat, and can be tilted, puckered or even three-dimensional. Either may be a saddle. This method missed our own marks against measurements. In r²SCAN+rVV10, dimers' binding on metals had a median error of 47% (0.09 eV; always guessing the measured median gives 34%), too strong in 6 of 14, with the right sign in 10 of 11 changes over 0.1 eV. Lone atoms' binding, nearly all on metals, had a median error of 26% (0.53 eV; always guessing the measured median gives 15%), too strong in 21 of 26, with the right sign in 48 of 62 changes over 0.1 eV. Whether the flat cluster of six is the lower gave the observed wetting in 50 of 59 pairs, and wrongly said 'wets' in 9 and 'does not wet' in 0, while guessing that metals alone are wetted gets 50. No nitride, silica or passivated face was among these. The search can miss a form's lowest cluster, and the slab, its mesh or a sheet's cell can be too small. A search of twice the effort from another seed, on 25 random pairs whose surface mostly stays intact, ended over 0.1 eV lower for 8 of 129 structures and as much higher for 1 (by at most 1.2 eV, or 11% of that one's binding against free atoms). It found 6 forms that the first hadn't, and missed 3. With a denser mesh (and a metal one layer thicker) or a wider sheet, the binding per atom of 12 clusters of four against free atoms moved by at most 0.09 eV (2%). Heaped less flat moved by at most 0.11 eV (10% of its mean size), but for one case whose new search missed the lowest heap, by 2.0 eV."], "members": [{"member": "2 atoms", "r²SCAN+rVV10": 0.89, "PBEsol": 0.88, "rev-vdW-DF2": 1.13, "HSE06+D3(BJ)": 1.0}, {"member": "3 atoms", "note": "Its own record lists doubts.", "r²SCAN+rVV10": 1.08, "PBEsol": 0.99, "rev-vdW-DF2": 1.0}, {"member": "4 atoms", "note": "Its own record lists doubts.", "r²SCAN+rVV10": 1.49, "PBEsol": 1.34, "rev-vdW-DF2": 1.46}, {"member": "5 atoms", "note": "Its flat form's atoms differ in height by 0.8 Å, so that form isn't a level layer.", "r²SCAN+rVV10": 1.52, "PBEsol": 1.42, "rev-vdW-DF2": 1.48}, {"member": "6 atoms", "note": "Its flat form's atoms differ in height by 0.8 Å, so that form isn't a level layer.", "r²SCAN+rVV10": 1.94, "PBEsol": 1.98, "rev-vdW-DF2": 1.87}], "agreement": {"margin": 0.05, "all methods": {"on_each_member's_sign": {"agree": 5, "disagree": 0}, "on_each_pair's_order": {"agree": 8, "disagree": 1, "too_close_to_tell": 1}}, "PBEsol against r²SCAN+rVV10": {"on_each_member's_sign": {"agree": 5, "disagree": 0}, "on_each_pair's_order": {"agree": 9, "disagree": 0, "too_close_to_tell": 1}, "mean_difference": -0.062, "mean_absolute_difference_as_percent_of_the_mean_size": 5.6, "mean_absolute_difference_in_changes_between_members_as_percent_of_their_mean_size": 18.5}, "rev-vdW-DF2 against r²SCAN+rVV10": {"on_each_member's_sign": {"agree": 5, "disagree": 0}, "on_each_pair's_order": {"agree": 8, "disagree": 1, "too_close_to_tell": 1}, "mean_difference": 0.004, "mean_absolute_difference_as_percent_of_the_mean_size": 6.6, "mean_absolute_difference_in_changes_between_members_as_percent_of_their_mean_size": 26.8}}}, {"quantity": "energy per atom over the bulk metal, in eV", "methods_and_checks": ["Slab DFT in our DFT code, on the lowest flat and heaped clusters that a search with learned potentials and DFT found. Each semilocal method relaxed those, and any hybrid's or VASP's values are single points. A positive binding is a gain. One that breaks or much stretches a bond of the slab counts as reacted, and is used only where no other was found, or where most clusters react. A cluster is heaped if an atom sits on top of others, or stands over 1.2 Å above one and clearly further from the slab, so an upright one counts. Any other is called flat, and can be tilted, puckered or even three-dimensional. Either may be a saddle. This method missed our own marks against measurements. In r²SCAN+rVV10, dimers' binding on metals had a median error of 47% (0.09 eV; always guessing the measured median gives 34%), too strong in 6 of 14, with the right sign in 10 of 11 changes over 0.1 eV. Lone atoms' binding, nearly all on metals, had a median error of 26% (0.53 eV; always guessing the measured median gives 15%), too strong in 21 of 26, with the right sign in 48 of 62 changes over 0.1 eV. Whether the flat cluster of six is the lower gave the observed wetting in 50 of 59 pairs, and wrongly said 'wets' in 9 and 'does not wet' in 0, while guessing that metals alone are wetted gets 50. No nitride, silica or passivated face was among these. The search can miss a form's lowest cluster, and the slab, its mesh or a sheet's cell can be too small. A search of twice the effort from another seed, on 25 random pairs whose surface mostly stays intact, ended over 0.1 eV lower for 8 of 129 structures and as much higher for 1 (by at most 1.2 eV, or 11% of that one's binding against free atoms). It found 6 forms that the first hadn't, and missed 3. With a denser mesh (and a metal one layer thicker) or a wider sheet, the binding per atom of 12 clusters of four against free atoms moved by at most 0.09 eV (2%). Heaped less flat moved by at most 0.11 eV (10% of its mean size), but for one case whose new search missed the lowest heap, by 2.0 eV."], "members": [{"member": "2 atoms", "r²SCAN+rVV10": 2.24, "PBEsol": 2.12, "rev-vdW-DF2": 1.91}, {"member": "3 atoms", "note": "Its own record lists doubts.", "r²SCAN+rVV10": 2.03, "PBEsol": 1.94, "rev-vdW-DF2": 1.77}, {"member": "4 atoms", "note": "Its own record lists doubts.", "r²SCAN+rVV10": 1.82, "PBEsol": 1.76, "rev-vdW-DF2": 1.58}, {"member": "5 atoms", "note": "Its flat form's atoms differ in height by 0.8 Å, so that form isn't a level layer.", "r²SCAN+rVV10": 1.69, "PBEsol": 1.63, "rev-vdW-DF2": 1.46}, {"member": "6 atoms", "note": "Its flat form's atoms differ in height by 0.8 Å, so that form isn't a level layer.", "r²SCAN+rVV10": 1.54, "PBEsol": 1.46, "rev-vdW-DF2": 1.32}], "agreement": {"margin": 0.04, "all methods": {"on_each_member's_sign": {"agree": 5, "disagree": 0}, "on_each_pair's_order": {"agree": 10, "disagree": 0}}, "PBEsol against r²SCAN+rVV10": {"on_each_member's_sign": {"agree": 5, "disagree": 0}, "on_each_pair's_order": {"agree": 10, "disagree": 0}, "mean_difference": -0.082, "mean_absolute_difference_as_percent_of_the_mean_size": 4.4, "mean_absolute_difference_in_changes_between_members_as_percent_of_their_mean_size": 8.6}, "rev-vdW-DF2 against r²SCAN+rVV10": {"on_each_member's_sign": {"agree": 5, "disagree": 0}, "on_each_pair's_order": {"agree": 10, "disagree": 0}, "mean_difference": -0.256, "mean_absolute_difference_as_percent_of_the_mean_size": 13.7, "mean_absolute_difference_in_changes_between_members_as_percent_of_their_mean_size": 14.4}}}]}